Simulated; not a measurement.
{"material": "P-6m2 WC(11-20) on R-3 CaPtF₆(01-12)", "family": "metals on semiconductors and insulators", "design": {"substrate": "CaPtF6", "film": "WC", "fit": 1}, "method": "One abrupt interface between two stoichiometric slabs in vacuum, at 0 K, with the film strained to the substrate. Indices are on the axes of each space group's standard setting. Each crystal was relaxed beforehand in r²SCAN+rVV10 in VASP. The learned potential PET-MAD ranked its faces and endings, and with D3 chose the arrangement, and but for magnetic metals and some other magnets set the film's thinning and inner displacements and each slab's far face, which DFT holds as they are. r²SCAN+rVV10 in our DFT code (PAW, 480 eV, dipole correction) relaxed up to 6 Å on each side of the interface, and the same atoms of each slab alone, for up to three pairs of endings. The values are those of the pair with the highest work of separation less the cost of its two cuts, which is the potential's less what the bare slabs gain in DFT. Band edges are those of the unstrained bulk crystals in HSE06, plus any spin–orbit shift from r²SCAN in VASP, lined up by the atoms' potentials in each slab's middle, and followed to the interface along any field there.", "check_against_measurements": {"summary": "The barriers were compared with published measurements on 249 pairs, whatever face was measured and with a pair's two barriers related by its measured gap, and were 0.45 eV off for electrons and 0.53 for holes (root mean square), with the largest misses on wide gaps. Their differences between two substrates under one metal beat predicting none, though for electrons only narrowly without the gaps of over 5 eV, but those between two metals on one substrate didn't: they were 0.44 eV off against 0.38, though 70% of those measured at 0.2 eV or more had the right sign. The works were compared with those of 62 pairs, mostly from liquid drops on ceramics or glass and then raised by 28% (the median by which the solid metals' calculated surface energies exceed their liquids' measured surface tensions), and were 0.76 J/m² too high on average, most of all on nitrides, SiC and diamond, and their differences were worse than predicting none (1.04 against 0.54 J/m²). The dipole is unchecked. Where two metals' barriers were calculated to differ by 0.65 eV or more, the measured difference was typically a third of that, so a ranking of metals is the calculation's, and may not hold in real contacts. The 25 electron barriers that were calculated at 0.6 eV or less, with 1.5 eV or more for holes, were 0.5 eV too low on average. About a fifth of the library was added after this comparison: most of its magnets, ordered alloys and semimetals, every crystal of over 24 atoms, and those with Pr, Nd or a noble gas. Eleven electron barriers with those metals, seven of them Cr's, were then 0.77 eV off, or 0.43 without Cr on BN, which was 2.2 eV too low. Three more were stopped unfinished.", "properties": {"electron barrier": {"bar": "missed, with an error in a change of substrate of 0.63 eV, against a bar of 0.40 and 1.31 for predicting no change", "least_change_taken_as_resolved": "0.65 eV"}, "hole barrier": {"bar": "missed, with an error in a change of substrate of 0.80 eV, against a bar of 0.40 and 1.71 for predicting no change", "least_change_taken_as_resolved": "0.8 eV"}}, "failed": {"a barrier's change between two metals on one substrate": "an error of 0.44 eV, against a bar of 0.40 and 0.38 for predicting no change", "work of separation": "an error in a change of 1.04 J/m², against a bar of 0.45 and 0.54 for predicting no change"}}, "known_limit": "Against measurements of liquid metals on crystals with a gap, this method's works of separation did worse than predicting no change. They are those of ideal, clean faces, and can be many times the measured ones, above all on diamond, SiC and nitrides. Our DFT code often warns that a k-mesh, which is shifted off Γ, lacks the crystal's symmetry. For 107 bulk crystals with that warning, the HSE06 gaps were within 0.1 eV of VASP's. Its effect on the slabs is untested.", "warnings": ["Nothing tests how far the two crystals would react in time, or whether this interface could be grown. Other faces, endings or oxygen contents can give very different values."], "caution": "Some of these results are doubtful; see the notes after them.", "substrate": {"formula": "CaPtF6", "space_group": "R-3", "lattice_lengths_A": [5.068, 5.068, 14.946], "face": "(01-12)", "cells_in_the_ending": 1, "outer_planes_before_relaxing": "F, F₂ at 1.1 Å, CaPt at 1.7 Å, F₂ at 2.4 Å", "on_the_relaxed_bare_face": "each element's outermost atom lies at a depth of 0.0 Å for F, 1.7 Å for Pt and 1.7 Å for Ca", "hse06_gap_eV": 4.65, "r2scan_rvv10_gap_without_spin_orbit_coupling_eV": 3.16, "spin_orbit_coupling_included": true, "bare_ionisation_energy_eV": 9.43, "bare_electron_affinity_eV": 4.78}, "film": {"formula": "WC", "space_group": "P-6m2", "lattice_lengths_A": [2.905, 2.905, 2.833], "face": "(11-20)", "cells_in_the_ending": 1, "outer_planes_before_relaxing": "WC, WC at 1.5 Å, WC at 2.9 Å", "on_the_relaxed_bare_face": "each element's outermost atom lies at a depth of 0.0 Å for W and 0.0 Å for C", "note": "The lattice lengths are the unstrained crystal's, and the bare levels the strained film's.", "bare_work_function_eV": 4.77}, "fit": "2 cells of WC(11-20) on 1 of CaPtF₆(01-12), with [1-100] along [2-1-10], in 29.3 Å² and 72 atoms; the film is strained by +2.0% and +0.7% in the plane and −0.8% along its normal", "values": {"electron_barrier_eV": 1.03, "hole_barrier_eV": 3.62, "work_of_separation_J_per_m2": 2.94, "shortest_distance_across_A": 2.04, "interface_dipole_eV": -1.04}, "standard_errors": {}, "definitions": {"electron_barrier_eV": "The substrate's conduction edge less the Fermi level.", "hole_barrier_eV": "The Fermi level less the substrate's valence edge.", "work_of_separation_J_per_m2": "The energy to part the interface into two relaxed slabs, with the film still strained.", "shortest_distance_across_A": "The shortest distance between an atom of the substrate and one of the film.", "interface_dipole_eV": "How far joining raises the film's levels against the substrate's, from where a common vacuum level puts them."}, "search": ["the learned potential PET-MAD, with D3's dispersion, relaxed 32 placings, and has a work of separation of 3.19 J/m² for this one", "CaPtF₆ ends, before relaxing and in one cell of its face, in F, F₂ at 1.1 Å, CaPt at 1.7 Å, F₂ at 2.4 Å", "WC ends, before relaxing and in one cell of its face, in WC, WC at 1.5 Å, WC at 2.9 Å"], "other_endings": [], "bonding": "shortest distance across 2.04 Å (W–F, the film's atom first); contacts within 1.17 times their covalent radii and 0.7 Å of both atoms' shortest: W–F 13.7 per nm² at 2.04–2.27 Å", "structure": {"cell_A": [[5.068, 0.0, 0.0], [0.0, 5.777, 0.0], [0.0, 0.0, 43.2]], "symbols": "F F F Ca Pt F F F F F F Ca Pt F F F F F F Ca Pt F F F F F F Ca Pt F F F F F F Ca Pt F F F W C W C W C W C W C W C W C W C W C W C W C W C W C W C W C W C", "substrate_atoms": 40, "positions_from_the_learned_potential_A": [[3.46, 0.22, 6.76], [1.07, 0.81, 7.82], [1.88, 3.91, 7.77], [0.14, 2.68, 8.55], [2.62, 5.6, 8.42], [3.35, 1.51, 9.06], [4.18, 4.61, 9.0], [1.78, 5.18, 10.16], [0.89, 2.33, 10.58], [3.52, 2.97, 11.61], [4.36, 0.3, 11.65], [2.53, 4.89, 12.28], [0.0, 2.0, 12.28], [0.71, 3.7, 12.9], [1.56, 1.04, 12.94], [4.21, 1.67, 14.0], [3.39, 4.55, 14.35], [0.97, 5.18, 15.4], [1.83, 2.52, 15.45], [0.0, 1.33, 16.06], [2.53, 4.22, 16.06], [3.24, 0.15, 16.68], [4.1, 3.27, 16.72], [1.68, 3.89, 17.78], [0.86, 1.0, 18.13], [3.5, 1.62, 19.19], [4.36, 4.74, 19.23], [2.52, 3.55, 19.79], [0.01, 0.66, 19.82], [0.67, 2.4, 20.42], [1.61, 5.49, 20.38], [4.31, 0.27, 21.59], [2.3, 3.92, 22.41], [0.22, 4.32, 24.39], [1.93, 1.23, 22.58], [3.42, 5.62, 23.52], [1.08, 2.74, 23.42], [2.55, 4.34, 25.25], [2.47, 1.12, 25.22], [0.02, 1.39, 24.47], [3.54, 1.37, 36.44], [2.1, 2.81, 36.44], [1.12, 1.37, 35.18], [4.52, 2.81, 35.15], [3.66, 1.37, 33.68], [1.96, 2.81, 33.69], [1.12, 1.37, 32.26], [4.49, 2.81, 32.25], [3.65, 1.37, 30.8], [1.96, 2.81, 30.8], [1.12, 1.37, 29.34], [4.5, 2.81, 29.39], [3.65, 1.37, 27.94], [1.98, 2.81, 27.87], [0.98, 1.37, 26.48], [4.63, 2.82, 26.78], [3.54, 4.26, 36.44], [2.1, 5.7, 36.44], [1.12, 4.26, 35.18], [4.52, 5.7, 35.15], [3.66, 4.26, 33.68], [1.96, 5.7, 33.69], [1.12, 4.26, 32.26], [4.49, 5.7, 32.25], [3.65, 4.26, 30.8], [1.96, 5.7, 30.8], [1.12, 4.26, 29.34], [4.51, 5.7, 29.39], [3.65, 4.26, 27.94], [1.98, 5.7, 27.87], [0.98, 4.23, 26.46], [4.66, 5.69, 26.77]], "relaxed_positions_A": [[3.46, 0.22, 6.76], [1.07, 0.81, 7.82], [1.88, 3.91, 7.77], [0.14, 2.68, 8.55], [2.62, 5.6, 8.42], [3.35, 1.51, 9.06], [4.18, 4.61, 9.0], [1.78, 5.18, 10.16], [0.89, 2.33, 10.58], [3.52, 2.97, 11.61], [4.36, 0.3, 11.65], [2.53, 4.89, 12.28], [0.0, 2.0, 12.28], [0.71, 3.7, 12.9], [1.56, 1.04, 12.94], [4.21, 1.67, 14.0], [3.39, 4.55, 14.35], [0.97, 5.18, 15.4], [1.83, 2.52, 15.45], [0.0, 1.33, 16.06], [2.53, 4.22, 16.06], [3.24, 0.15, 16.68], [4.1, 3.27, 16.72], [1.68, 3.89, 17.78], [0.86, 1.0, 18.13], [3.5, 1.62, 19.19], [4.36, 4.74, 19.23], [2.56, 3.54, 19.9], [0.01, 0.66, 19.81], [0.65, 2.41, 20.36], [1.61, 5.5, 20.34], [4.34, 0.24, 21.56], [2.46, 4.02, 22.29], [0.23, 4.39, 24.16], [2.12, 1.36, 22.42], [3.44, 5.74, 23.59], [1.16, 2.84, 23.24], [2.54, 4.4, 25.22], [2.49, 1.31, 25.18], [0.05, 1.5, 24.23], [3.37, 1.44, 36.29], [1.92, 2.89, 36.28], [0.95, 1.45, 35.03], [4.34, 2.89, 34.99], [3.49, 1.45, 33.53], [1.79, 2.89, 33.53], [0.94, 1.45, 32.1], [4.32, 2.89, 32.1], [3.47, 1.45, 30.65], [1.79, 2.89, 30.66], [0.95, 1.45, 29.21], [4.32, 2.89, 29.22], [3.48, 1.45, 27.76], [1.8, 2.89, 27.73], [0.83, 1.44, 26.35], [4.51, 2.9, 26.6], [3.37, 4.33, 36.29], [1.92, 5.78, 36.28], [0.95, 4.34, 35.03], [4.34, 5.78, 34.99], [3.49, 4.34, 33.53], [1.79, 5.78, 33.53], [0.94, 4.34, 32.1], [4.32, 5.78, 32.1], [3.47, 4.34, 30.65], [1.79, 5.78, 30.66], [0.94, 4.34, 29.22], [4.33, 5.78, 29.22], [3.49, 4.34, 27.76], [1.79, 5.78, 27.73], [0.83, 4.34, 26.35], [4.51, 5.78, 26.58]], "largest_force_eV_per_A": 0.06}, "notes_on_the_results": {"warnings": ["The joined cell has rearranged, moving an atom of F in CaPtF₆ by 2.2 Å, and another search could end elsewhere.", "The crystals have begun to react or mix, and the values include that. These atoms have lost at least half of their shortest bonds to their own crystal, and are bonded to the other: 2 F of CaPtF₆ (from Pt to W)."]}, "run_times": ["structure search with the learned potential PET-MAD and D3 (72 atoms): 157 s on 16 vCPUs (Intel Xeon).", "r²SCAN+rVV10 potentials and edges of a bulk crystal in our DFT code (8 atoms): 10 s on 16 vCPUs (Intel Xeon).", "HSE06 band edges of a bulk crystal in our DFT code (8 atoms): 7 s on 16 vCPUs (AMD EPYC).", "r²SCAN+rVV10 relaxation of a slab in our DFT code, 3 runs (32 to 72 atoms): 30 to 462 s each on 16 vCPUs (AMD EPYC, Intel Xeon).", "r²SCAN+rVV10 single point of a slab in our DFT code, 3 runs (32 to 72 atoms): 26 to 112 s each on 16 vCPUs (AMD EPYC)."]}